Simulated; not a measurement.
{"formula": "Sc8IrGa3", "space_group": "P6_3mc", "property": "orbital make-up of the electronic states", "method": {"name": "r²SCAN, with Löwdin's projections of the states", "program": "our DFT code", "known_error": "In our tests on 61 crystals, our DFT code and VASP agreed within 0.05 eV on a centre and 1 point on a share nine times in ten, but another choice of orbitals often changes a share by 10 to 60% of itself, and typically moves a centre by 0.1 eV, or by 0.3 for an early metal's d and 0.7 for a metal's p."}, "notes": ["Our DFT code projects the states on free atoms' orbitals, made orthogonal by Löwdin's method, and our own script averages over energy, so counts and shares are approximate.", "A shell's centre is the mean energy of the middle 80% of its filled states, over all its element's atoms, and its marks are the means around their 10% and 90% points. Its count includes its share of the bonds, so a formally empty shell has one too.", "Energies are from the Fermi level, and states are counted down to −12 eV, or −17 for Sc 3d, Ga 4s and Ga 4p. A shell may have gaps between its marks, so its centre is a mean and needn't be a level. Weight in a distant band can pull a mark far out, and the centre too.", "Densities of states are of both spins, and are converged to about 5%, except beside narrow peaks and in dips. Those at the Fermi level are averaged over about 0.1 eV, so beside a steep edge they take in its tail.", "The rest of the states lies in shells that aren't named, such as most elements' outer s, or in no orbital, as between the atoms. Most metals' empty p shells aren't projected on, so their neighbours' counts and shares take in part of that weight.", "The d shell of Sc is wide enough to take in part of the neighbours' states, so its weight in the filled states and at the Fermi level can be too high.", "These states are calculated without spin–orbit coupling, which would split Ir 5d."], "caution": "The crystal's structure or ground state is in some doubt; see the notes after the results.", "structure": {"cell": {"a": 9.42, "c": 6.402}, "sites": [["Sc", "2a", 0, 0, 0], ["Sc", "2b", "1/3", "2/3", 0.1214], ["Sc", "6c", 0.1708, 0.8292, 0.7727], ["Sc", "6c", 0.4714, 0.5286, 0.4831], ["Ir", "2b", "1/3", "2/3", 0.7152], ["Ga", "6c", 0.1642, 0.8358, 0.2366]], "relaxed_in": "r²SCAN", "starting_structure": "a guess, made by putting other elements into another crystal's structure, and relaxing or resizing it with learned potentials"}, "values": {"filled_shells": {"Sc 3d": {"electrons_per_atom": 1.8, "centre_eV": -1.53, "lower_mark_eV": -4.1, "upper_mark_eV": -0.2}, "Ir 5d": {"electrons_per_atom": 8.0, "centre_eV": -2.99, "lower_mark_eV": -3.4, "upper_mark_eV": -2.2}, "Ga 4s": {"electrons_per_atom": 1.3, "centre_eV": -6.46, "lower_mark_eV": -7.3, "upper_mark_eV": -4.2}, "Ga 4p": {"electrons_per_atom": 2.9, "centre_eV": -1.9, "lower_mark_eV": -3.6, "upper_mark_eV": -0.7}}, "states_at_the_fermi_level_per_eV_per_atom": 0.12, "mean_states_per_eV_per_atom_in_ranges_from_the_fermi_level": {"−1.5 to 0 eV": 0.76, "−0.3 to 0 eV": 0.75, "0 to 0.3 eV": 0.24, "0 to 1.5 eV": 0.97}, "shares_at_the_fermi_level_percent": {"Sc 3d": 74, "Ga 4p": 8, "Ir 5d": 2, "Ga 4s": 1, "the rest": 15}, "states_at_the_fermi_level_per_eV_per_atom_of_its_element": {"Sc 3d": 0.13, "Ir 5d": 0.024, "Ga 4s": 0.003, "Ga 4p": 0.038}}, "ground_state": {"method": "r²SCAN", "program": "our DFT code", "energy_above_hull_meV_per_atom": 0, "magnetic_order": "none"}, "notes_on_the_results": {"notes": ["Within 1.5 eV of the Fermi level the density of states, per eV and atom and averaged over about 0.1 eV, is highest (1.75) at +1.15 eV. Within 1.5 eV of the Fermi level it is lowest (0.11) at +0.05 eV.", "The remaining notes are on the crystal's structure and ground state.", "The ground state's bands, in r²SCAN, touch or overlap only slightly, and that functional can close a real gap.", "Spin–orbit coupling takes the ground state's density of states at the Fermi level from 0.12 to 0.18 per eV per atom."]}, "run_times": {"this_property": ["Our DFT code, r²SCAN single point with density of states (24 atoms, 150 k-points, 640-point k-mesh for the density of states): 97 s on 16 vCPUs (AMD EPYC)."]}}